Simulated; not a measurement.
{"formula": "SrInAsO", "space_group": "P6_3mc", "property": "infrared spectrum", "method": {"name": "r²SCAN, from the harmonic vibrations at Γ and the Born charges", "program": "dft", "known_error": "In our tests of r²SCAN on 200 measured infrared and Raman lines of 41 crystals, half of the frequencies were within 1.6% and nine in ten within 7%, soft ones worst, but no intensity was compared with a measurement."}, "notes": ["By symmetry, the optical modes are 4E2, seen in Raman spectra alone; 3A1 + 3E1, seen in both Raman and infrared spectra; and 4B1, seen in neither.", "Only a few kinds of bond are examined in naming a mode's motion, so it may also stretch others.", "The lines are at their harmonic, transverse frequencies. Stability away from Γ wasn't calculated. Intensities are areas, averaged over directions and for a mole of the formula as it's written. A relative one has the largest as 100, and is null where symmetry forbids the line. Brackets give the direction of the field that is absorbed. Only the main shares of the kinetic energy are given.", "The remaining notes are on the crystal's structure and ground state.", "The gap of an oxide of Zn, Cd, In or tetravalent Sn in r²SCAN is often half the real one."], "caution": "Some of these results are doubtful; see the notes after them.", "values": {"infrared_active_lines": 6, "strongest_line_cm-1": 272, "its_intensity_km_per_mol": 713, "total_intensity_km_per_mol": 1935, "highest_polar_longitudinal_frequency_cm-1": 558, "lines": [{"frequency_cm-1": 48, "symmetry": "E2", "relative_intensity": null, "raman_active": true, "kinetic_energy": "In 53%, As 30%"}, {"frequency_cm-1": 71, "symmetry": "E2", "relative_intensity": null, "raman_active": true, "kinetic_energy": "Sr 76%"}, {"frequency_cm-1": 82, "symmetry": "B1", "relative_intensity": null, "raman_active": false, "kinetic_energy": "In 56%, As 27%", "motion": "shifts InO groups"}, {"frequency_cm-1": 85, "symmetry": "E1 (⊥ c)", "relative_intensity": 2, "raman_active": true, "kinetic_energy": "Sr 60%, In 22%"}, {"frequency_cm-1": 121, "symmetry": "A1 (∥ c)", "relative_intensity": 19, "raman_active": true, "kinetic_energy": "Sr 64%, As 30%"}, {"frequency_cm-1": 125, "symmetry": "B1", "relative_intensity": null, "raman_active": false, "kinetic_energy": "Sr 74%, As 25%"}, {"frequency_cm-1": 187, "symmetry": "A1 (∥ c)", "relative_intensity": 0, "raman_active": true, "kinetic_energy": "In 47%, As 44%"}, {"frequency_cm-1": 194, "symmetry": "B1", "relative_intensity": null, "raman_active": false, "kinetic_energy": "As 48%, In 36%"}, {"frequency_cm-1": 208, "symmetry": "E1 (⊥ c)", "relative_intensity": 61, "raman_active": true, "kinetic_energy": "As 61%, In 38%", "motion": "stretches In–As"}, {"frequency_cm-1": 208, "symmetry": "E2", "relative_intensity": null, "raman_active": true, "kinetic_energy": "As 62%, In 38%", "motion": "stretches In–As"}, {"frequency_cm-1": 272, "symmetry": "E1 (⊥ c)", "relative_intensity": 100, "raman_active": true, "kinetic_energy": "O 90%", "motion": "turns InO groups"}, {"frequency_cm-1": 276, "symmetry": "E2", "relative_intensity": null, "raman_active": true, "kinetic_energy": "O 90%", "motion": "turns InO groups"}, {"frequency_cm-1": 488, "symmetry": "A1 (∥ c)", "relative_intensity": 90, "raman_active": true, "kinetic_energy": "O 91%", "motion": "stretches In–O"}, {"frequency_cm-1": 559, "symmetry": "B1", "relative_intensity": null, "raman_active": false, "kinetic_energy": "O 91%", "motion": "stretches In–O"}]}, "structure": {"cell": {"a": 4.184, "c": 12.24}, "sites": [["Sr", "2b", "1/3", "2/3", 0], ["In", "2a", 0, 0, 0.224], ["As", "2b", "1/3", "2/3", 0.3059], ["O", "2a", 0, 0, 0.0539]], "relaxed_in": "r²SCAN", "starting_structure": "a guess, made by putting other elements into another crystal's structure, and relaxing or resizing it with learned potentials"}, "ground_state": {"method": "r²SCAN", "program": "dft", "energy_above_hull_meV_per_atom": 1, "magnetic_order": "none"}, "notes_on_the_results": {"notes": ["The second strongest line, at 488 cm⁻¹, is 90% as strong as the strongest, so a small error could make them change places.", "The Born charges, as means over directions and each element's atoms, are 2.59 for Sr, 2.54 for In, −2.53 for As and −2.60 for O. A line's dipole needn't follow from the mean Born charges, since their principal values run from 1.90 to 2.87 for In and from −3.02 to −1.53 for As."]}, "run_times": {"this_property": ["r²SCAN DFPT Γ-point phonons, permittivity and Born charges with their ground state (8 atoms, 192 k-points, 845-point k-mesh for the density and further k-points of its own for the field's response): 1.7 min on 16 vCPUs (Intel Xeon)."]}}